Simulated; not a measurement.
{"property": "local vibrational modes of a defect", "host": "zinc-blende GaP", "formula": "GaP", "defect": "O on a site of P", "symbol": "O_P", "charge": "0", "space_group_of_the_host": "F-43m", "series": ["Local modes of an atom on a site of P in zinc-blende GaP", "Local modes of O_P in zinc-blende GaP, by charge", "Local modes of O_P(0) across hosts"], "method": "Every value is calculated by DFT, and not measured, in the plane-wave PAW program VASP 6.6.1, and is in the meta-GGA r²SCAN unless it's under another method's name. The cell has 64 sites, on the lattice of r²SCAN in our DFT code, with a shifted 2×2×2 k-mesh, a cutoff of 500 eV and the PAW files Ga_d_GW, O_GW_new and P_GW. Each run began with a rough one in PBEsol. The form and spin that it starts from were the lowest at this charge in HSE06, in a search of many sites, shapes and spins in our DFT code, on an earlier build, in which this charge is stable for some Fermi levels. That leaves out states whose carrier spreads into the host's bands. Such a search misses a lower form in about 4% of cases. r²SCAN relaxed that start, and moved the light atom (O#1) by ±0.02 Å along three axes. The other force constants began as the perfect supercell's in r²SCAN, with guessed springs for new bonds. Those that a local mode needs were then calculated, by further moves along it, until at least 95% of it lay along calculated moves. That analysis is by our own code. To compare methods, r²SCAN, the screened hybrid HSE06 and the GGAs PBEsol and RPBE were each set to relax the defect in a cell of 64 sites with one k-point, and to move it there along the highest of those modes, up to three (only the highest of a degenerate set), allowing for a small change in their shape. All keep that one lattice. Each method's own would change its values. There is no dispersion term, spin–orbit coupling, temperature or zero-point expansion of the lattice.", "lab_check": "For modes of heavier atoms, r²SCAN passed a check against 45 measured lines in semiconductors, with none in an oxide. It found no mode for one. Its harmonic values of the rest were 2.0% off on average and 9% at worst, and its changes between defects in one host were 8% off, with the right sign in 269 of the 270 that were over 3%. HSE06 was about 2% off, and PBEsol and RPBE 3 to 4% too low. Over both H and heavier atoms, 45 isotope shifts were 4.6% off. Most of the measured lines were read in abstracts, reviews and tables, and no mode in a gap of the host's bands was among them.", "known_error": "No larger cell was tried in this host. In silicon, a cell of this size with this k-mesh mostly gave wavenumbers up to 3% lower than one of 216 sites, and another structure for H beside Pt or Ag. Harder PAW files at 950 eV changed 115 defects' modes by 0.5% on average and 7% at most. Moving every atom changed three defects' by at most 0.2%. A mode near a band's edge can count as local in one cell and not in another, and one can be missed if it's weakly localised, above all in a gap, or if it lies mostly on a displaced neighbour. Under 1,000 cm⁻¹ HSE06's values, which come from its forces, are now and then rough. ", "definitions": "A local mode here lies outside the perfect crystal's phonon bands (over 1% above their top, or in a gap and 2.5% clear of them), and has at least 30% of its kinetic energy on the light atoms and their neighbours. The defect's other atoms may have modes of their own, which are given apart, and only where they were calculated and lie over 2% above the bands. The point group is that of the atoms within about 3 Å of the defect, to 0.05 Å. Modes that it makes degenerate are given as one, at their mean, since the cell's shape and its k-points can split them, and can lower the point group too. Wavenumbers are harmonic unless they're called anharmonic, and are for each element's commonest isotope. Whether a mode shows in infrared absorption or Raman scattering isn't calculated. A light atom's force constants and own wavenumbers are with every other atom held, along its three principal axes, and aren't lines of a spectrum. Its quartiles are those of the wavenumbers among which its kinetic energy along that axis is shared once all atoms move. Inside the host's bands these are rough, since they rest mostly on the perfect crystal's force constants, and are no sharp lines. A small v is a vacancy.", "notes": ["In the search this charge was stable over less than 0.15 eV of Fermi levels in HSE06, so it may not occur in equilibrium.", "PBEsol has no values, as by our test it relaxed to another structure, or put the unpaired electrons elsewhere.", "RPBE has no values, as by our test it relaxed to another structure, or put the unpaired electrons elsewhere."], "structure_in_r²SCAN": {"shape": "One O lies 0.51 Å from a 4-fold site of P, with 3 Ga at 2.01 Å.", "point_group": "C3v", "atoms_Å": {"O#1": "0.000 0.000 0.000", "Ga#2": "-0.982 -0.983 -1.453", "Ga#3": "-0.982 1.453 0.983", "Ga#4": "1.453 -0.983 0.983", "Ga#5": "1.662 1.660 -1.660"}, "largest_force_left_eV/Å": 0.008}, "electrons_in_r²SCAN": {"net_spin_μB": 1, "moments_in_the_atoms'_spheres_μB": {"O#1": 0.06, "Ga#5": 0.21}, "least_gap_within_one_spin_at_the_k_point_eV": 0.65, "energies_of_other_net_spins_above_it_unrelaxed_with_64_sites_and_one_k_point_eV": {"3 μB": 2.25}}, "top_of_the_host's_phonon_bands_in_r²SCAN": "398 cm⁻¹, from the force constants of a perfect cell of 216 sites. Those lack the long-range field of the longest longitudinal optical waves, which may lie higher, or in a gap. Without that field a gap among the optical bands can also close, and a mode in it then isn't listed.", "local_modes": [{"r²SCAN_wavenumber_cm⁻¹": 409, "degeneracy": 2, "split_in_this_cell_into_cm⁻¹": [410, 409], "lies": "3% above the host's phonon bands, but so near them that the longest longitudinal optical waves, which the cell lacks, may reach it", "shares_of_its_kinetic_energy": {"O#1": 0.77, "Ga#2": 0.02, "Ga#3": 0.02, "Ga#4": 0.02}, "isotopes_in_r²SCAN": [{"change": "¹⁸O in place of ¹⁶O at O#1", "no_value": "It then mixes with other modes, or no longer counts as local."}], "by_method_with_64_sites_and_one_k_point_cm⁻¹": {"r²SCAN": 406, "HSE06": 400}, "methods'_range_as_%_of_their_mean": 1.5}], "light_atoms_in_r²SCAN": [{"atom": "O#1", "neighbours_Å": {"Ga#3": 2.01, "Ga#2": 2.01, "Ga#4": 2.011}, "principal_axes": [{"axis": "0.11 -0.75 -0.65", "force_constant_eV/Å²": 8.81, "own_wavenumber_cm⁻¹": 387, "quartiles_cm⁻¹": [410, 410, 410]}, {"axis": "0.81 -0.31 0.50", "force_constant_eV/Å²": 8.77, "own_wavenumber_cm⁻¹": 386, "quartiles_cm⁻¹": [410, 410, 410]}, {"axis": "-0.58 -0.58 0.58", "force_constant_eV/Å²": 2.28, "own_wavenumber_cm⁻¹": 197, "quartiles_cm⁻¹": [170, 210, 220]}]}], "bonds_by_method_with_64_sites_and_one_k_point_Å": {"mean from O#1 to Ga#3, Ga#2 and Ga#4": {"r²SCAN": 2.012, "HSE06": 2.007}}, "host_crystal": {"primitive_cell_Å": ["2.7260 -2.7260 0.0000", "-2.7260 0.0000 -2.7260", "2.7260 2.7260 0.0000"], "supercell_matrices": {"64 sites": [[-2, -4, -2], [-2, 0, 2], [-2, 0, -2]]}}, "run_times": ["r²SCAN relaxation, force constants and local modes, in VASP, in the small cell, on a 2×2×2 k-mesh (64 atoms): 6,866 s on 32 vCPUs (AMD EPYC).", "r²SCAN relaxation and displacements, in VASP, in the small cell (64 atoms): 1,550 s on 16 vCPUs (AMD EPYC).", "HSE06 relaxation and displacements, in VASP, in the small cell (64 atoms): 2,399 s on 32 vCPUs (AMD EPYC).", "PBEsol relaxation and displacements, in VASP, in the small cell (64 atoms): 1,420 s on 16 vCPUs (Intel Xeon).", "RPBE relaxation and displacements, in VASP, in the small cell (64 atoms): 946 s on 16 vCPUs (AMD EPYC).", "r²SCAN single point at another spin, in VASP, in the small cell (64 atoms): 186 s on 16 vCPUs (AMD EPYC)."]}